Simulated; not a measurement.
{"material": "P-4m2 InGaP₂(100) [zincblende (110)] on Pm-3m Ca₃SnO(110)", "family": "junctions of semiconductors and insulators", "design": {"substrate": "Ca3SnO", "film": "InGaP2", "fit": 1}, "method": "One abrupt interface between two stoichiometric slabs in vacuum, at 0 K, with the film strained to the substrate. Indices are on the axes of each space group's standard setting. Each crystal was relaxed beforehand in r²SCAN+rVV10 in VASP. The learned potential PET-MAD ranked its faces and endings, and with D3 chose the arrangement, and but for magnetic metals and some other magnets set the film's thinning and inner displacements and each slab's far face, which DFT holds as they are. r²SCAN+rVV10 in our DFT code (PAW, 480 eV, dipole correction) relaxed up to 6 Å on each side of the interface, and the same atoms of each slab alone, for up to three pairs of endings. The values are those of the pair with the highest work of separation less the cost of its two cuts, which is the potential's less what the bare slabs gain in DFT. Band edges are those of the unstrained bulk crystals in HSE06, plus any spin–orbit shift from r²SCAN in VASP, lined up by the atoms' potentials in each slab's middle, and followed to the interface along any field there.", "check_against_measurements": {"summary": "The valence offsets were compared with published measurements on 103 pairs, whatever face was measured, and the conduction offsets on 40, many of them derived from measured gaps. They were 0.91 and 0.93 eV off (root mean square). Half of the valence offsets were within 0.38 eV, but 19 missed by over 1 eV, and the worst by 3.9 eV. Sorted afterwards, those with a face that is said to be made neutral by a partly filled plane, or with a warning of a field, did no better than predicting no change, and those with a gap of over 6 eV were about 1.2 eV off. The work and the dipole are unchecked. About a fifth of the library was added after this comparison: most of its magnets, ordered alloys and semimetals, every crystal of over 24 atoms, and those with Pr, Nd or a noble gas.", "properties": {"valence offset": {"bar": "missed, with a mean error in a change of 0.92 eV, against a bar of 0.35 and 1.76 for predicting no change", "least_change_taken_as_resolved": "0.95 eV"}, "conduction offset": {"bar": "missed, with a mean error in a change of 0.70 eV, against a bar of 0.35 and 1.42 for predicting no change", "least_change_taken_as_resolved": "0.95 eV"}}}, "warnings": ["Under this face, InGaP₂'s ordered cell has planes with unlike shares of In and Ga, where a random alloy's are alike. So its bare levels and the values belong to this ordering and ending, and needn't be the alloy's.", "InGaP₂ is a small ordered cell, which stands for a crystal whose mixed atoms are usually disordered. Its gap and band edges may differ from a random one's by a few tenths of an eV.", "Nothing tests how far the two crystals would react in time, or whether this interface could be grown. Other faces, endings or oxygen contents can give very different values."], "caution": "Some of these results are doubtful; see the notes after them.", "substrate": {"formula": "Ca3SnO", "space_group": "Pm-3m", "lattice_lengths_A": [4.809, 4.809, 4.809], "face": "(110)", "cells_in_the_ending": 1, "outer_planes_before_relaxing": "Ca, CaSnO at 1.7 Å (the cut goes through a plane of Ca₂, and leaves it partly filled, with Ca)", "on_the_relaxed_bare_face": "each element's outermost atom lies at a depth of 0.0 Å for Ca, 1.4 Å for O and 1.4 Å for Sn", "hse06_gap_eV": 0.24, "r2scan_rvv10_gap_without_spin_orbit_coupling_eV": 0.12, "spin_orbit_coupling_included": true, "bare_ionisation_energy_eV": 1.86, "bare_electron_affinity_eV": 1.62}, "film": {"formula": "InGaP2", "space_group": "P-4m2", "lattice_lengths_A": [3.985, 3.985, 5.709], "face": "(100)", "cells_in_the_ending": 1, "outer_planes_before_relaxing": "InP, GaP at 2.0 Å", "on_the_relaxed_bare_face": "each element's outermost atom lies at a depth of 0.0 Å for P, 0.6 Å for In and 2.2 Å for Ga", "note": "The lattice lengths are the unstrained crystal's, and the bare levels the strained film's.", "hse06_gap_eV": 1.78, "r2scan_rvv10_gap_without_spin_orbit_coupling_eV": 1.39, "spin_orbit_coupling_included": true, "bare_ionisation_energy_eV": 5.34, "bare_electron_affinity_eV": 3.56}, "fit": "3 cells of InGaP₂(100) on 2 of Ca₃SnO(110), with [011] along [1-10], in 65.4 Å² and 142 atoms; the film is strained by −1.5% and −2.7% in the plane and +1.7% along its normal", "values": {"valence_offset_eV": -1.54, "conduction_offset_eV": 0.0, "work_of_separation_J_per_m2": 1.17, "shortest_distance_across_A": 2.69, "interface_dipole_eV": 1.94, "alignment": "between types I and II, as the two conduction edges are nearly level"}, "standard_errors": {}, "definitions": {"valence_offset_eV": "The film's valence edge less the substrate's.", "conduction_offset_eV": "The film's conduction edge less the substrate's.", "work_of_separation_J_per_m2": "The energy to part the interface into two relaxed slabs, with the film still strained.", "shortest_distance_across_A": "The shortest distance between an atom of the substrate and one of the film.", "interface_dipole_eV": "How far joining raises the film's levels against the substrate's, from where a common vacuum level puts them."}, "search": ["the learned potential PET-MAD, with D3's dispersion, relaxed 32 placings of 2 pairs of endings, and has a work of separation of 1.23 J/m² for this one", "Ca₃SnO ends, before relaxing and in one cell of its face, in Ca, CaSnO at 1.7 Å (the cut goes through a plane of Ca₂, and leaves it partly filled, with Ca)", "InGaP₂ ends, before relaxing and in one cell of its face, in InP, GaP at 2.0 Å", "InGaP₂'s indices are on its ordered cell's axes, and its (100) is the (110) face of its parent zincblende"], "other_endings": ["in the same DFT with InGaP₂ ending in GaP, InP at 2.0 Å, which ranks 0.30 J/m² behind: valence offset −1.45 eV, conduction offset +0.09 eV, dipole +2.40 eV and work of separation 0.87 J/m², with a bare ionisation energy of 5.71 eV for InGaP₂ and P–Ca nearest across (its joined cell's furthest atom, of Ga, moved 0.91 Å)"], "bonding": "shortest distance across 2.69 Å (P–Ca, the film's atom first); contacts within 1.17 times their covalent radii and 0.7 Å of both atoms' shortest: P–Ca 6.1 per nm² at 2.69–3.16 Å, In–Sn 3.1 per nm² at 3.01–3.07 Å, In–Ca 7.6 per nm² at 3.06–3.55 Å", "structure": {"cell_A": [[0.0, 6.801, 0.0], [-9.618, 0.0, 0.0], [0.0, 0.0, 60.48]], "symbols": "Ca Ca Sn O Ca Ca Ca Sn O Ca Ca Ca Sn O Ca Ca Ca Sn O Ca Ca Ca Sn O Ca Ca Ca Sn O Ca Ca Ca Sn O Ca Ca Ca Sn O Ca Ca Ca Sn O Ca Ca Ca Sn O Ca Ca Ca Sn O Ca Ca Ca Sn O Ca Ca Ca Sn O Ca Ca Ca Sn O Ca Ga P In P Ga P In P Ga P In P Ga P In P Ga P In P Ga P In P Ga P In P Ga P In P Ga P In P Ga P In P Ga P In P Ga P In P Ga P In P Ga P In P Ga P In P Ga P In P Ga P In P Ga P In P", "substrate_atoms": 70, "positions_from_the_learned_potential_A": [[-2.41, 5.44, 6.63], [-4.81, 3.31, 7.94], [-4.81, 6.73, 8.03], [-2.41, 3.6, 7.98], [-2.41, 1.62, 9.47], [-2.41, 5.02, 9.81], [-4.81, 0.03, 11.37], [-4.81, 3.36, 11.39], [-2.41, 6.8, 11.4], [-2.4, 5.1, 13.06], [-2.4, 1.7, 13.06], [-4.81, 3.4, 14.76], [-4.81, 0.0, 14.76], [-2.4, 3.4, 14.76], [-2.4, 1.7, 16.46], [-2.4, 5.1, 16.46], [-4.81, 0.0, 18.16], [-4.81, 3.4, 18.16], [-2.4, 0.0, 18.16], [-2.4, 5.1, 19.86], [-2.4, 1.7, 19.86], [-4.81, 3.4, 21.56], [-4.81, 0.0, 21.56], [-2.4, 3.4, 21.56], [-2.4, 1.7, 23.26], [-2.4, 5.1, 23.26], [-4.81, 6.77, 24.96], [-4.78, 3.37, 24.93], [-2.43, 0.01, 24.96], [-2.4, 5.08, 26.59], [-2.4, 1.73, 26.86], [-4.78, 3.39, 28.47], [-4.84, 6.71, 28.39], [-2.35, 3.58, 28.31], [-2.2, 5.26, 29.82], [-7.22, 5.44, 6.63], [-0.0, 3.31, 7.94], [-0.0, 6.73, 8.03], [-7.22, 3.6, 7.98], [-7.21, 1.62, 9.47], [-7.21, 5.02, 9.81], [-0.0, 0.03, 11.37], [-0.0, 3.36, 11.39], [-7.22, 6.8, 11.4], [-7.21, 5.1, 13.06], [-7.21, 1.7, 13.06], [0.0, 3.4, 14.76], [0.0, 0.0, 14.76], [-7.21, 3.4, 14.76], [-7.21, 1.7, 16.46], [-7.21, 5.1, 16.46], [0.0, 0.0, 18.16], [0.0, 3.4, 18.16], [-7.21, 0.0, 18.16], [-7.21, 5.1, 19.86], [-7.21, 1.7, 19.86], [0.0, 3.4, 21.56], [0.0, 0.0, 21.56], [-7.21, 3.4, 21.56], [-7.21, 1.7, 23.26], [-7.21, 5.1, 23.26], [-0.01, 0.02, 24.95], [-0.0, 3.44, 24.92], [-7.21, 6.79, 24.89], [-7.19, 5.08, 26.78], [-7.19, 1.71, 26.53], [-9.53, 3.45, 28.45], [-9.58, 0.12, 28.17], [-7.17, 3.23, 28.18], [-7.13, 1.66, 29.77], [-0.03, 3.85, 53.14], [-8.65, 1.86, 53.85], [-9.42, 0.76, 51.66], [-8.71, 5.17, 51.47], [-9.44, 4.13, 49.47], [-8.59, 1.93, 49.54], [-9.43, 0.75, 47.49], [-8.72, 5.16, 47.49], [-9.43, 4.14, 45.46], [-8.57, 1.95, 45.46], [-9.43, 0.75, 43.44], [-8.72, 5.16, 43.44], [-9.43, 4.14, 41.41], [-8.57, 1.95, 41.41], [-9.43, 0.75, 39.38], [-8.72, 5.16, 39.38], [-9.43, 4.14, 37.36], [-8.57, 1.95, 37.36], [-9.39, 0.73, 35.29], [-8.71, 5.12, 35.33], [-9.27, 4.09, 33.27], [-8.57, 1.84, 33.13], [-0.0, 0.49, 31.15], [-8.79, 4.89, 31.13], [-3.23, 6.12, 53.14], [-2.23, 4.13, 53.85], [-3.01, 3.03, 51.66], [-2.3, 0.64, 51.47], [-3.03, 6.4, 49.47], [-2.18, 4.2, 49.54], [-3.02, 3.02, 47.49], [-2.31, 0.63, 47.49], [-3.02, 6.41, 45.46], [-2.16, 4.22, 45.46], [-3.02, 3.02, 43.44], [-2.31, 0.63, 43.44], [-3.02, 6.41, 41.41], [-2.16, 4.22, 41.41], [-3.02, 3.02, 39.38], [-2.31, 0.63, 39.38], [-3.02, 6.41, 37.36], [-2.16, 4.22, 37.36], [-3.02, 3.02, 35.37], [-2.28, 0.65, 35.41], [-3.1, 6.43, 33.49], [-2.03, 4.31, 33.38], [-3.14, 2.79, 31.83], [-2.45, 0.54, 31.48], [-6.44, 1.58, 53.14], [-5.44, 6.39, 53.85], [-6.21, 5.3, 51.66], [-5.5, 2.9, 51.47], [-6.24, 1.86, 49.47], [-5.39, 6.47, 49.54], [-6.23, 5.29, 47.49], [-5.51, 2.9, 47.49], [-6.23, 1.88, 45.46], [-5.37, 6.49, 45.46], [-6.23, 5.29, 43.44], [-5.51, 2.9, 43.44], [-6.23, 1.88, 41.41], [-5.37, 6.49, 41.41], [-6.23, 5.29, 39.38], [-5.51, 2.9, 39.38], [-6.23, 1.88, 37.36], [-5.37, 6.49, 37.36], [-6.23, 5.34, 35.29], [-5.52, 2.94, 35.35], [-6.22, 1.94, 33.35], [-5.44, 6.53, 33.2], [-6.22, 5.53, 30.91], [-5.48, 3.14, 31.37]], "relaxed_positions_A": [[-2.41, 5.44, 6.63], [-4.81, 3.31, 7.94], [-4.81, 6.73, 8.03], [-2.41, 3.6, 7.98], [-2.41, 1.62, 9.47], [-2.41, 5.02, 9.81], [-4.81, 0.03, 11.37], [-4.81, 3.36, 11.39], [-2.41, 6.8, 11.4], [-2.4, 5.1, 13.06], [-2.4, 1.7, 13.06], [-4.81, 3.4, 14.76], [-4.81, 0.0, 14.76], [-2.4, 3.4, 14.76], [-2.4, 1.7, 16.46], [-2.4, 5.1, 16.46], [-4.81, 0.0, 18.16], [-4.81, 3.4, 18.16], [-2.4, 0.0, 18.16], [-2.4, 5.1, 19.86], [-2.4, 1.7, 19.86], [-4.81, 3.4, 21.56], [-4.81, 0.0, 21.56], [-2.4, 3.4, 21.56], [-2.4, 1.7, 23.26], [-2.4, 5.1, 23.26], [-4.82, 6.78, 24.94], [-4.79, 3.36, 24.96], [-2.43, 0.01, 24.97], [-2.41, 5.06, 26.57], [-2.39, 1.73, 26.84], [-4.79, 3.37, 28.44], [-4.91, 6.69, 28.36], [-2.37, 3.59, 28.31], [-2.28, 5.34, 29.78], [-7.22, 5.44, 6.63], [-0.0, 3.31, 7.94], [-0.0, 6.73, 8.03], [-7.22, 3.6, 7.98], [-7.21, 1.62, 9.47], [-7.21, 5.02, 9.81], [-0.0, 0.03, 11.37], [-0.0, 3.36, 11.39], [-7.22, 6.8, 11.4], [-7.21, 5.1, 13.06], [-7.21, 1.7, 13.06], [0.0, 3.4, 14.76], [0.0, 0.0, 14.76], [-7.21, 3.4, 14.76], [-7.21, 1.7, 16.46], [-7.21, 5.1, 16.46], [0.0, 0.0, 18.16], [0.0, 3.4, 18.16], [-7.21, 0.0, 18.16], [-7.21, 5.1, 19.86], [-7.21, 1.7, 19.86], [0.0, 3.4, 21.56], [0.0, 0.0, 21.56], [-7.21, 3.4, 21.56], [-7.21, 1.7, 23.26], [-7.21, 5.1, 23.26], [-0.01, 0.02, 24.93], [-0.01, 3.44, 24.94], [-7.22, 6.79, 24.9], [-7.2, 5.06, 26.75], [-7.21, 1.71, 26.52], [-9.54, 3.45, 28.45], [-9.57, 0.1, 28.17], [-7.18, 3.21, 28.18], [-7.12, 1.65, 29.78], [0.01, 3.84, 53.18], [-8.61, 1.85, 53.89], [-9.39, 0.76, 51.7], [-8.68, 5.16, 51.51], [-9.41, 4.12, 49.51], [-8.56, 1.93, 49.58], [-9.4, 0.75, 47.53], [-8.69, 5.16, 47.53], [-9.4, 4.14, 45.5], [-8.54, 1.95, 45.5], [-9.4, 0.75, 43.48], [-8.69, 5.16, 43.47], [-9.4, 4.14, 41.45], [-8.54, 1.95, 41.45], [-9.4, 0.75, 39.42], [-8.69, 5.16, 39.42], [-9.4, 4.14, 37.4], [-8.54, 1.95, 37.4], [-9.35, 0.73, 35.3], [-8.68, 5.11, 35.37], [-9.22, 4.1, 33.29], [-8.54, 1.84, 33.16], [0.01, 0.51, 31.15], [-8.76, 4.91, 31.15], [-3.2, 6.11, 53.18], [-2.2, 4.12, 53.89], [-2.98, 3.02, 51.7], [-2.27, 0.63, 51.51], [-3.0, 6.39, 49.51], [-2.15, 4.19, 49.58], [-2.99, 3.01, 47.53], [-2.28, 0.62, 47.53], [-2.99, 6.4, 45.5], [-2.13, 4.22, 45.5], [-2.99, 3.01, 43.48], [-2.28, 0.62, 43.47], [-2.99, 6.4, 41.45], [-2.13, 4.22, 41.45], [-2.99, 3.01, 39.42], [-2.28, 0.62, 39.42], [-2.99, 6.4, 37.4], [-2.13, 4.22, 37.4], [-2.99, 3.02, 35.39], [-2.24, 0.65, 35.45], [-3.08, 6.44, 33.53], [-1.99, 4.33, 33.43], [-3.1, 2.82, 31.87], [-2.43, 0.57, 31.54], [-6.41, 1.58, 53.18], [-5.41, 6.39, 53.89], [-6.18, 5.29, 51.7], [-5.47, 2.9, 51.51], [-6.21, 1.86, 49.51], [-5.36, 6.46, 49.58], [-6.2, 5.28, 47.53], [-5.48, 2.89, 47.53], [-6.19, 1.87, 45.5], [-5.34, 6.48, 45.5], [-6.2, 5.28, 43.48], [-5.48, 2.89, 43.47], [-6.19, 1.87, 41.45], [-5.34, 6.48, 41.45], [-6.2, 5.28, 39.42], [-5.48, 2.89, 39.42], [-6.19, 1.87, 37.4], [-5.34, 6.48, 37.4], [-6.2, 5.34, 35.32], [-5.49, 2.93, 35.39], [-6.19, 1.93, 33.36], [-5.42, 6.51, 33.23], [-6.17, 5.52, 30.9], [-5.45, 3.14, 31.38]], "largest_force_eV_per_A": 0.02}, "notes_on_the_results": {"warnings": ["Ca₃SnO's bare levels, and so the dipole, are those of its partly filled plane, and may be far from a real surface's. So may the line-up, where the crystals hardly bond.", "r²SCAN all but closes Ca₃SnO's gap, so its edges are less sure.", "The joined cell has rearranged, moving an atom of Ca in Ca₃SnO by 3.4 Å, and another search could end elsewhere."]}, "run_times": ["structure search with the learned potential PET-MAD and D3 (142 atoms): 415 s on 16 vCPUs (AMD EPYC).", "r²SCAN+rVV10 potentials and edges of a bulk crystal in our DFT code, 2 runs (4 to 5 atoms): 4 to 5 s each on 16 vCPUs (AMD EPYC).", "HSE06 band edges of a bulk crystal in our DFT code, 2 runs (4 to 5 atoms): 8 s each on 16 vCPUs (AMD EPYC).", "r²SCAN+rVV10 relaxation of a slab in our DFT code, 5 runs (70 to 142 atoms): 112 to 1,456 s each on 16 vCPUs (AMD EPYC, Intel Xeon).", "r²SCAN+rVV10 single point of a slab in our DFT code, 5 runs (70 to 142 atoms): 54 to 406 s each on 16 vCPUs (AMD EPYC, Intel Xeon)."]}